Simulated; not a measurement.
{"formula": "Fr2Li2P2Se6", "space_group": "C2/m", "property": "Bader charges", "method": {"name": "r²SCAN+rVV10, with Bader's analysis of the density", "program": "our DFT code", "known_error": "In our tests on over 100 crystals, our DFT code's and VASP's mean charges of an element differed by 0.01 e in the median, and by about 0.3 e at most, in perchlorates, where our DFT code's match a calculation with all the electrons."}, "notes": ["A Bader charge is not an oxidation state: in a salt it's usually smaller, and in an alloy it also counts how the atoms share the space.", "Our own script averages the atoms' charges, and gives any maximum of the density on a bond between two like atoms of a non-metal or metalloid to those atoms.", "The values leave out spin–orbit coupling.", "The remaining notes are on the crystal's structure and ground state.", "Nearly all the compounds of Fr from which the hull is built are copies of like elements' compounds, so a missing competing phase is likelier than usual.", "The gap in r²SCAN+rVV10 is typically 20 to 30% too narrow, by our tests."], "values": {"mean_charges_e": {"Fr": 0.81, "Li": 0.88, "P": 0.41, "Se": -0.7}, "mean_basin_volumes_Å3": {"Fr": 43.6, "Li": 4.0, "P": 14.8, "Se": 39.5}}, "structure": {"cell": {"a": 13.22, "b": 7.636, "c": 7.353, "beta": 99.69}, "sites": [["Fr", "4i", 0.1587, 0, 0.3302], ["Li", "4g", 0, 0.3154, 0], ["P", "4i", 0.4806, 0, 0.3432], ["Se", "4i", 0.374, 0, 0.7637], ["Se", "8j", 0.103, 0.2571, 0.7383]], "relaxed_in": "r²SCAN+rVV10", "starting_structure": "a guess, made by putting other elements into another crystal's structure, with its cell estimated from like compounds, by learned potentials and a fit to DFT's volumes"}, "ground_state": {"method": "r²SCAN+rVV10", "program": "our DFT code", "energy_above_hull_meV_per_atom": 12, "magnetic_order": "none"}, "run_times": {"this_property": ["Our DFT code, r²SCAN+rVV10 single point with Bader charges (12 atoms, 5×5×5 k-mesh): 22 s on 16 vCPUs (Intel Xeon)."]}}